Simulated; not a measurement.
{"material": "P-3m1 BaMg₂As₂(0001) on R-3m RbTmO₂(0001)", "family": "junctions of semiconductors and insulators", "design": {"substrate": "RbTmO2", "film": "BaMg2As2", "fit": 1}, "method": "One abrupt interface between two stoichiometric slabs in vacuum, at 0 K, with the film strained to the substrate. Indices are on the axes of each space group's standard setting. Each crystal was relaxed beforehand in r²SCAN+rVV10 in VASP. The learned potential PET-MAD ranked its faces and endings, and with D3 chose the arrangement, and but for magnetic metals and some other magnets set the film's thinning and inner displacements and each slab's far face, which DFT holds as they are. r²SCAN+rVV10 in our DFT code (PAW, 480 eV, dipole correction) relaxed up to 6 Å on each side of the interface, and the same atoms of each slab alone, for up to three pairs of endings. The values are those of the pair with the highest work of separation less the cost of its two cuts, which is the potential's less what the bare slabs gain in DFT. Band edges are those of the unstrained bulk crystals in HSE06, plus any spin–orbit shift from r²SCAN in VASP, lined up by the atoms' potentials in each slab's middle, and followed to the interface along any field there.", "check_against_measurements": {"summary": "The valence offsets were compared with published measurements on 103 pairs, whatever face was measured, and the conduction offsets on 40, many of them derived from measured gaps. They were 0.91 and 0.93 eV off (root mean square). Half of the valence offsets were within 0.38 eV, but 19 missed by over 1 eV, and the worst by 3.9 eV. Sorted afterwards, those with a face that is said to be made neutral by a partly filled plane, or with a warning of a field, did no better than predicting no change, and those with a gap of over 6 eV were about 1.2 eV off. The work and the dipole are unchecked. About a fifth of the library was added after this comparison: most of its magnets, ordered alloys and semimetals, every crystal of over 24 atoms, and those with Pr, Nd or a noble gas.", "properties": {"valence offset": {"bar": "missed, with a mean error in a change of 0.92 eV, against a bar of 0.35 and 1.76 for predicting no change", "least_change_taken_as_resolved": "0.95 eV"}, "conduction offset": {"bar": "missed, with a mean error in a change of 0.70 eV, against a bar of 0.35 and 1.42 for predicting no change", "least_change_taken_as_resolved": "0.95 eV"}}}, "known_limit": "Where our DFT code holds a lanthanide's 4f shell in the core, it uses pslibrary's PAW files with an added f projector. That projector was set by agreement with VASP, so a repeat in VASP isn't wholly independent.", "warnings": ["The 4f electrons of Tm are held in the core, as for a trivalent atom, by pslibrary's PAW files with an added f projector that was set by agreement with VASP.", "Nothing tests how far the two crystals would react in time, or whether this interface could be grown. Other faces, endings or oxygen contents can give very different values."], "caution": "Some of these results are doubtful; see the notes after them.", "substrate": {"formula": "RbTmO2", "space_group": "R-3m", "lattice_lengths_A": [3.403, 3.403, 19.381], "face": "(0001)", "cells_in_the_ending": 2, "outer_planes_before_relaxing": "Rb, O₂ at 2.1 Å", "on_the_relaxed_bare_face": "each element's outermost atom lies at a depth of 0.0 Å for Rb, 1.8 Å for O and 2.9 Å for Tm", "hse06_gap_eV": 5.12, "r2scan_rvv10_gap_without_spin_orbit_coupling_eV": 4.12, "spin_orbit_coupling_included": true, "bare_ionisation_energy_eV": 2.26, "bare_electron_affinity_eV": -2.85}, "film": {"formula": "BaMg2As2", "space_group": "P-3m1", "lattice_lengths_A": [4.468, 4.468, 7.729], "face": "(0001)", "cells_in_the_ending": 1, "outer_planes_before_relaxing": "Mg, As at 0.8 Å, Ba at 2.9 Å", "on_the_relaxed_bare_face": "each element's outermost atom lies at a depth of 0.0 Å for Mg, 0.6 Å for As and 2.8 Å for Ba", "note": "The lattice lengths are the unstrained crystal's, and the bare levels the strained film's.", "hse06_gap_eV": 1.57, "r2scan_rvv10_gap_without_spin_orbit_coupling_eV": 1.4, "spin_orbit_coupling_included": true, "bare_ionisation_energy_eV": 4.24, "bare_electron_affinity_eV": 2.66}, "fit": "7 cells of BaMg₂As₂(0001) on 12 of RbTmO₂(0001), with [5-4-10] along [01-10], in 120.4 Å² and 249 atoms; the film is strained by −0.3% and −0.3% in the plane and +0.2% along its normal", "values": {"valence_offset_eV": -0.81, "conduction_offset_eV": -4.36, "work_of_separation_J_per_m2": 0.17, "shortest_distance_across_A": 3.61, "interface_dipole_eV": 1.16, "alignment": "staggered (type II), with the lower conduction edge in BaMg₂As₂ and the higher valence edge in RbTmO₂"}, "standard_errors": {}, "definitions": {"valence_offset_eV": "The film's valence edge less the substrate's.", "conduction_offset_eV": "The film's conduction edge less the substrate's.", "work_of_separation_J_per_m2": "The energy to part the interface into two relaxed slabs, with the film still strained.", "shortest_distance_across_A": "The shortest distance between an atom of the substrate and one of the film.", "interface_dipole_eV": "How far joining raises the film's levels against the substrate's, from where a common vacuum level puts them."}, "search": ["the learned potential PET-MAD, with D3's dispersion, relaxed 32 placings, and has a work of separation of 0.31 J/m² for this one", "RbTmO₂(0001) is made neutral by a partly filled outer plane, and ends, before relaxing and in 2 cells of its face, in Rb, O₂ at 2.1 Å", "BaMg₂As₂ ends, before relaxing and in one cell of its face, in Mg, As at 0.8 Å, Ba at 2.9 Å", "the potential has no spin, and was given Y in place of Tm"], "other_endings": [], "bonding": "shortest distance across 3.61 Å (Mg–Rb, the film's atom first); contacts within 1.17 times their covalent radii and 0.7 Å of both atoms' shortest: Mg–Rb 5.0 per nm² at 3.61–4.15 Å", "structure": {"cell_A": [[-10.21, 5.895, 0.0], [-10.21, -5.895, 0.0], [0.0, 0.0, 57.6]], "symbols": "Rb O O Tm Tm O O Rb Rb O O Tm Tm O O Rb Rb O O Tm Tm O O Rb Rb O O Tm Tm O O Rb Rb O O Tm Tm O O Rb Rb O O Tm Tm O O Rb Rb O O Tm Tm O O Rb Rb O O Tm Tm O O Rb Rb O O Tm Tm O O Rb Rb O O Tm Tm O O Rb Rb O O Tm Tm O O Rb Rb O O Tm Tm O O Rb Rb O O Tm Tm O O Rb Rb O O Tm Tm O O Rb Rb O O Tm Tm O O Rb Rb O O Tm Tm O O Rb Rb O O Tm Tm O O Rb Rb O O Tm Tm O O Rb Mg As Ba As Mg Mg As Ba As Mg Mg As Ba As Mg Mg As Ba As Mg Mg As Ba As Mg Mg As Ba As Mg Mg As Ba As Mg Mg As Ba As Mg Mg As Ba As Mg Mg As Ba As Mg Mg As Ba As Mg Mg As Ba As Mg Mg As Ba As Mg Mg As Ba As Mg Mg As Ba As Mg Mg As Ba As Mg Mg As Ba As Mg Mg As Ba As Mg Mg As Ba As Mg Mg As Ba As Mg Mg As Ba As Mg", "substrate_atoms": 144, "positions_from_the_learned_potential_A": [[-3.53, -0.07, 7.06], [-5.06, -0.96, 9.01], [-3.47, 1.93, 8.9], [-11.91, -4.91, 10.02], [-5.12, 0.98, 10.16], [-3.38, 0.02, 11.31], [-6.84, -0.02, 11.25], [-13.61, -3.93, 13.36], [-5.1, -0.98, 13.36], [-5.1, 0.98, 15.47], [-1.7, 0.98, 15.47], [-6.81, -0.0, 16.59], [-3.4, -0.0, 16.59], [-13.61, -3.93, 17.71], [-5.1, -0.98, 17.71], [-1.7, 0.98, 19.82], [-5.1, 0.98, 19.82], [-3.43, -0.01, 21.82], [-11.88, -2.92, 21.88], [-5.12, -0.99, 23.15], [-13.61, -3.92, 23.0], [-1.74, 0.96, 24.12], [-5.05, 1.02, 24.23], [-3.24, 0.07, 26.12], [-8.63, -3.02, 7.06], [-10.17, -3.9, 9.01], [-8.57, -1.02, 8.9], [-6.8, -1.96, 10.02], [-10.22, -1.97, 10.16], [-8.49, -2.93, 11.31], [-11.95, -2.97, 11.25], [-8.51, -0.98, 13.36], [-10.21, -3.93, 13.36], [-10.21, -1.96, 15.47], [-6.81, -1.96, 15.47], [-11.91, -2.95, 16.59], [-8.51, -2.95, 16.59], [-8.51, -0.98, 17.71], [-10.21, -3.93, 17.71], [-6.81, -1.96, 19.82], [-10.21, -1.96, 19.82], [-8.53, -2.96, 21.82], [-6.78, 0.02, 21.87], [-10.22, -3.94, 23.13], [-8.5, -0.98, 22.99], [-6.86, -1.99, 24.14], [-10.15, -1.93, 24.22], [-8.46, -2.91, 26.12], [-10.34, -0.07, 7.06], [-11.87, -0.96, 9.01], [-10.27, 1.93, 8.9], [-8.5, 0.99, 10.02], [-11.92, 0.98, 10.16], [-10.19, 0.02, 11.31], [-13.65, -0.02, 11.25], [-10.21, 1.96, 13.36], [-11.91, -0.98, 13.36], [-11.91, 0.98, 15.47], [-8.51, 0.98, 15.47], [-13.61, -0.0, 16.59], [-10.21, -0.0, 16.59], [-10.21, 1.96, 17.71], [-11.91, -0.98, 17.71], [-8.51, 0.98, 19.82], [-11.91, 0.98, 19.82], [-10.24, -0.02, 21.82], [-8.47, 2.97, 21.87], [-11.92, -0.99, 23.15], [-10.2, 1.97, 22.98], [-8.55, 0.96, 24.12], [-11.84, 1.03, 24.23], [-10.03, 0.11, 26.13], [-5.23, 2.87, 7.06], [-6.77, 1.99, 9.01], [-15.38, -1.02, 8.9], [-13.61, -1.96, 10.02], [-6.82, 3.92, 10.16], [-15.29, -2.93, 11.31], [-8.55, 2.93, 11.25], [-15.31, -0.98, 13.36], [-6.81, 1.96, 13.36], [-6.81, 3.93, 15.47], [-13.61, -1.96, 15.47], [-8.51, 2.95, 16.59], [-15.31, -2.95, 16.59], [-15.31, -0.98, 17.71], [-6.81, 1.96, 17.71], [-13.61, -1.96, 19.82], [-17.02, -1.96, 19.82], [-5.13, 2.94, 21.82], [-13.58, 0.02, 21.89], [-6.82, 1.96, 23.13], [-15.3, -0.98, 23.01], [-13.66, -2.0, 24.15], [-16.96, -1.93, 24.23], [-15.25, -2.91, 26.16], [-12.04, 2.87, 7.06], [-13.57, 1.99, 9.01], [-1.77, -1.02, 8.9], [-10.2, 3.94, 10.02], [-3.42, -1.97, 10.16], [-11.89, 2.96, 11.31], [-5.14, -2.97, 11.25], [-11.91, 4.91, 13.36], [-13.61, 1.96, 13.36], [-13.61, 3.93, 15.47], [-10.21, 3.93, 15.47], [-15.31, 2.95, 16.59], [-11.91, 2.95, 16.59], [-11.91, 4.91, 17.71], [-13.61, 1.96, 17.71], [-10.21, 3.93, 19.82], [-13.61, 3.93, 19.82], [-11.94, 2.93, 21.82], [-10.18, -5.87, 21.86], [-13.62, 1.96, 23.15], [-11.9, 4.92, 22.98], [-10.25, 3.9, 24.12], [-3.34, -1.92, 24.23], [-11.74, 3.03, 26.12], [-17.14, -0.07, 7.06], [-18.68, -0.96, 9.01], [-6.87, -3.96, 8.9], [-15.31, 0.99, 10.02], [-8.52, -4.92, 10.16], [-16.99, 0.02, 11.31], [-0.04, -0.02, 11.25], [-17.02, 1.96, 13.36], [-18.72, -0.98, 13.36], [-18.72, 0.98, 15.47], [-15.31, 0.98, 15.47], [-20.42, -0.0, 16.59], [-17.02, -0.0, 16.59], [-17.02, 1.96, 17.71], [-18.72, -0.98, 17.71], [-15.31, 0.98, 19.82], [-18.72, 0.98, 19.82], [-17.04, -0.01, 21.82], [-5.07, -2.93, 21.88], [-8.52, 4.9, 23.13], [-17.01, 1.97, 23.0], [-15.36, 0.96, 24.14], [-18.66, 1.01, 24.22], [-16.92, 0.07, 26.13], [-5.97, 0.56, 50.54], [-3.54, 1.4, 49.97], [-5.48, 3.08, 47.76], [-5.97, 0.56, 45.65], [-3.54, 1.4, 44.85], [-5.97, 0.56, 42.95], [-3.54, 1.4, 42.15], [-5.48, 3.08, 40.03], [-5.97, 0.56, 37.91], [-3.54, 1.4, 37.11], [-5.97, 0.56, 35.21], [-3.54, 1.4, 34.41], [-5.5, 3.09, 32.37], [-5.96, 0.58, 30.03], [-3.53, 1.4, 29.7], [-1.6, -0.28, 50.54], [-9.38, -5.34, 49.97], [-11.31, -3.65, 47.76], [-1.59, -0.29, 45.65], [-9.37, -5.34, 44.85], [-1.59, -0.29, 42.95], [-9.37, -5.34, 42.15], [-11.32, -3.65, 40.03], [-1.59, -0.29, 37.91], [-9.37, -5.34, 37.11], [-1.59, -0.29, 35.21], [-9.37, -5.34, 34.41], [-11.31, -3.66, 32.38], [-1.61, -0.3, 30.03], [-9.39, -5.35, 29.57], [-14.72, 2.24, 50.54], [-12.29, 3.08, 49.97], [-4.02, -1.13, 47.76], [-14.72, 2.24, 45.65], [-12.29, 3.08, 44.85], [-14.72, 2.24, 42.95], [-12.29, 3.08, 42.15], [-4.02, -1.13, 40.03], [-14.72, 2.24, 37.91], [-12.29, 3.08, 37.11], [-14.72, 2.24, 35.21], [-12.29, 3.08, 34.41], [-4.04, -1.13, 32.38], [-14.74, 2.25, 30.11], [-12.32, 3.06, 29.71], [-10.35, 1.4, 50.54], [-7.92, 2.24, 49.97], [-9.86, 3.92, 47.76], [-10.34, 1.4, 45.65], [-7.91, 2.24, 44.85], [-10.34, 1.4, 42.95], [-7.91, 2.24, 42.15], [-9.86, 3.92, 40.03], [-10.34, 1.4, 37.91], [-7.91, 2.24, 37.11], [-10.34, 1.4, 35.21], [-7.91, 2.24, 34.41], [-9.85, 3.92, 32.35], [-10.34, 1.39, 29.99], [-7.91, 2.25, 29.55], [-13.27, -1.97, 50.54], [-10.84, -1.13, 49.97], [-12.77, 0.56, 47.76], [-13.26, -1.97, 45.65], [-10.83, -1.13, 44.85], [-13.26, -1.97, 42.95], [-10.83, -1.13, 42.15], [-12.77, 0.56, 40.03], [-13.26, -1.97, 37.91], [-10.83, -1.13, 37.11], [-13.26, -1.97, 35.21], [-10.83, -1.13, 34.41], [-12.78, 0.55, 32.39], [-13.28, -1.98, 30.1], [-10.87, -1.15, 29.64], [-8.89, -2.81, 50.54], [-6.46, -1.97, 49.97], [-8.4, -0.29, 47.76], [-8.89, -2.81, 45.65], [-6.45, -1.97, 44.85], [-8.89, -2.81, 42.95], [-6.45, -1.97, 42.15], [-8.4, -0.29, 40.03], [-8.89, -2.81, 37.91], [-6.45, -1.97, 37.11], [-8.89, -2.81, 35.21], [-6.45, -1.97, 34.41], [-8.4, -0.28, 32.35], [-8.88, -2.81, 29.97], [-6.43, -1.94, 29.6], [-17.64, -1.12, 50.54], [-15.21, -0.28, 49.97], [-17.15, 1.4, 47.76], [-17.64, -1.13, 45.65], [-15.21, -0.29, 44.85], [-17.64, -1.13, 42.95], [-15.21, -0.29, 42.15], [-17.15, 1.4, 40.03], [-17.64, -1.13, 37.91], [-15.21, -0.29, 37.11], [-17.64, -1.13, 35.21], [-15.21, -0.29, 34.41], [-17.16, 1.4, 32.36], [-17.62, -1.11, 29.96], [-15.18, -0.26, 29.65]], "relaxed_positions_A": [[-3.53, -0.07, 7.06], [-5.06, -0.96, 9.01], [-3.47, 1.93, 8.9], [-11.91, -4.91, 10.02], [-5.12, 0.98, 10.16], [-3.38, 0.02, 11.31], [-6.84, -0.02, 11.25], [-13.61, -3.93, 13.36], [-5.1, -0.98, 13.36], [-5.1, 0.98, 15.47], [-1.7, 0.98, 15.47], [-6.81, 0.0, 16.59], [-3.4, 0.0, 16.59], [-13.61, -3.93, 17.71], [-5.1, -0.98, 17.71], [-1.7, 0.98, 19.82], [-5.1, 0.98, 19.82], [-3.43, -0.01, 21.89], [-11.88, -2.93, 21.94], [-5.12, -0.99, 23.12], [-13.6, -3.92, 22.99], [-1.75, 0.95, 24.09], [-5.04, 1.02, 24.2], [-3.3, 0.04, 26.02], [-8.63, -3.02, 7.06], [-10.17, -3.9, 9.01], [-8.57, -1.02, 8.9], [-6.8, -1.96, 10.02], [-10.22, -1.97, 10.16], [-8.49, -2.93, 11.31], [-11.95, -2.97, 11.25], [-8.51, -0.98, 13.36], [-10.21, -3.93, 13.36], [-10.21, -1.96, 15.47], [-6.81, -1.96, 15.47], [-11.91, -2.95, 16.59], [-8.51, -2.95, 16.59], [-8.51, -0.98, 17.71], [-10.21, -3.93, 17.71], [-6.81, -1.96, 19.82], [-10.21, -1.96, 19.82], [-8.53, -2.96, 21.89], [-6.77, 0.02, 21.94], [-10.23, -3.94, 23.11], [-8.5, -0.98, 22.98], [-6.85, -1.99, 24.1], [-10.15, -1.93, 24.19], [-8.44, -2.9, 26.01], [-10.34, -0.07, 7.06], [-11.87, -0.96, 9.01], [-10.27, 1.93, 8.9], [-8.5, 0.99, 10.02], [-11.92, 0.98, 10.16], [-10.19, 0.02, 11.31], [-13.65, -0.02, 11.25], [-10.21, 1.96, 13.36], [-11.91, -0.98, 13.36], [-11.91, 0.98, 15.47], [-8.51, 0.98, 15.47], [-13.61, 0.0, 16.59], [-10.21, 0.0, 16.59], [-10.21, 1.96, 17.71], [-11.91, -0.98, 17.71], [-8.51, 0.98, 19.82], [-11.91, 0.98, 19.82], [-10.23, -0.02, 21.89], [-8.47, 2.97, 21.94], [-11.92, -0.99, 23.12], [-10.2, 1.97, 22.97], [-8.55, 0.96, 24.09], [-11.84, 1.02, 24.19], [-10.06, 0.09, 26.01], [-5.23, 2.87, 7.06], [-6.77, 1.99, 9.01], [-15.38, -1.02, 8.9], [-13.61, -1.96, 10.02], [-6.82, 3.92, 10.16], [-15.29, -2.93, 11.31], [-8.55, 2.93, 11.25], [-15.31, -0.98, 13.36], [-6.81, 1.96, 13.36], [-6.81, 3.93, 15.47], [-13.61, -1.96, 15.47], [-8.51, 2.95, 16.59], [-15.31, -2.95, 16.59], [-15.31, -0.98, 17.71], [-6.81, 1.96, 17.71], [-13.61, -1.96, 19.82], [-17.02, -1.96, 19.82], [-5.13, 2.93, 21.89], [-13.58, 0.02, 21.95], [-6.82, 1.96, 23.12], [-15.3, -0.98, 22.99], [-13.66, -1.99, 24.09], [-16.96, -1.93, 24.2], [-15.2, -2.88, 26.03], [-12.04, 2.87, 7.06], [-13.57, 1.99, 9.01], [-1.77, -1.02, 8.9], [-10.2, 3.94, 10.02], [-3.42, -1.97, 10.16], [-11.89, 2.96, 11.31], [-5.14, -2.97, 11.25], [-11.91, 4.91, 13.36], [-13.61, 1.96, 13.36], [-13.61, 3.93, 15.47], [-10.21, 3.93, 15.47], [-15.31, 2.95, 16.59], [-11.91, 2.95, 16.59], [-11.91, 4.91, 17.71], [-13.61, 1.96, 17.71], [-10.21, 3.93, 19.82], [-13.61, 3.93, 19.82], [-11.94, 2.93, 21.89], [-10.18, -5.88, 21.94], [-13.63, 1.96, 23.12], [-11.9, 4.92, 22.98], [-10.25, 3.9, 24.09], [-3.34, -1.93, 24.2], [-11.76, 3.02, 26.0], [-17.14, -0.07, 7.06], [-18.68, -0.96, 9.01], [-6.87, -3.96, 8.9], [-15.31, 0.99, 10.02], [-8.52, -4.92, 10.16], [-16.99, 0.02, 11.31], [-0.04, -0.02, 11.25], [-17.02, 1.96, 13.36], [-18.72, -0.98, 13.36], [-18.72, 0.98, 15.47], [-15.31, 0.98, 15.47], [-20.42, 0.0, 16.59], [-17.02, 0.0, 16.59], [-17.02, 1.96, 17.71], [-18.72, -0.98, 17.71], [-15.31, 0.98, 19.82], [-18.72, 0.98, 19.82], [-17.04, -0.01, 21.89], [-5.07, -2.93, 21.95], [-8.52, 4.9, 23.11], [-17.0, 1.97, 22.99], [-15.36, 0.96, 24.09], [-18.66, 1.01, 24.19], [-16.93, 0.07, 26.02], [-5.98, 0.56, 50.52], [-3.55, 1.4, 49.95], [-5.48, 3.09, 47.74], [-5.97, 0.56, 45.63], [-3.54, 1.4, 44.83], [-5.97, 0.56, 42.93], [-3.54, 1.4, 42.13], [-5.49, 3.09, 40.01], [-5.97, 0.56, 37.89], [-3.54, 1.4, 37.09], [-5.97, 0.56, 35.19], [-3.54, 1.4, 34.39], [-5.51, 3.09, 32.28], [-5.98, 0.57, 30.04], [-3.54, 1.4, 29.58], [-1.6, -0.28, 50.52], [-9.38, -5.33, 49.95], [-11.32, -3.65, 47.74], [-1.6, -0.28, 45.63], [-9.37, -5.33, 44.83], [-1.6, -0.28, 42.93], [-9.37, -5.33, 42.13], [-11.32, -3.65, 40.01], [-1.6, -0.28, 37.89], [-9.37, -5.33, 37.09], [-1.6, -0.28, 35.19], [-9.37, -5.33, 34.39], [-11.31, -3.66, 32.29], [-1.61, -0.3, 30.06], [-9.4, -5.35, 29.47], [-14.73, 2.25, 50.52], [-12.3, 3.09, 49.95], [-4.03, -1.12, 47.74], [-14.72, 2.24, 45.63], [-12.29, 3.09, 44.83], [-14.72, 2.24, 42.93], [-12.29, 3.09, 42.13], [-4.03, -1.12, 40.01], [-14.72, 2.24, 37.89], [-12.29, 3.09, 37.09], [-14.72, 2.24, 35.19], [-12.29, 3.09, 34.39], [-4.04, -1.12, 32.3], [-14.74, 2.25, 30.1], [-12.32, 3.07, 29.57], [-10.35, 1.41, 50.52], [-7.92, 2.25, 49.95], [-9.86, 3.93, 47.74], [-10.35, 1.4, 45.63], [-7.92, 2.24, 44.83], [-10.35, 1.4, 42.93], [-7.92, 2.24, 42.13], [-9.86, 3.93, 40.01], [-10.35, 1.4, 37.89], [-7.92, 2.24, 37.09], [-10.35, 1.4, 35.19], [-7.92, 2.24, 34.39], [-9.85, 3.92, 32.27], [-10.35, 1.39, 30.02], [-7.92, 2.25, 29.44], [-13.27, -1.96, 50.52], [-10.84, -1.12, 49.95], [-12.78, 0.56, 47.74], [-13.26, -1.97, 45.63], [-10.83, -1.12, 44.83], [-13.26, -1.97, 42.93], [-10.83, -1.12, 42.13], [-12.78, 0.56, 40.01], [-13.26, -1.97, 37.89], [-10.83, -1.12, 37.09], [-13.26, -1.97, 35.19], [-10.83, -1.12, 34.39], [-12.78, 0.56, 32.3], [-13.28, -1.97, 30.1], [-10.87, -1.15, 29.52], [-8.89, -2.8, 50.52], [-6.46, -1.96, 49.95], [-8.4, -0.28, 47.74], [-8.89, -2.81, 45.63], [-6.46, -1.97, 44.83], [-8.89, -2.81, 42.93], [-6.46, -1.97, 42.13], [-8.4, -0.28, 40.01], [-8.89, -2.81, 37.89], [-6.46, -1.97, 37.09], [-8.89, -2.81, 35.19], [-6.46, -1.97, 34.39], [-8.4, -0.28, 32.26], [-8.89, -2.81, 30.0], [-6.44, -1.95, 29.48], [-17.65, -1.12, 50.52], [-15.21, -0.28, 49.95], [-17.15, 1.4, 47.74], [-17.64, -1.12, 45.63], [-15.21, -0.28, 44.83], [-17.64, -1.12, 42.93], [-15.21, -0.28, 42.13], [-17.15, 1.4, 40.01], [-17.64, -1.12, 37.89], [-15.21, -0.28, 37.09], [-17.64, -1.12, 35.19], [-15.21, -0.28, 34.39], [-17.17, 1.4, 32.27], [-17.64, -1.12, 30.0], [-15.19, -0.27, 29.54]], "largest_force_eV_per_A": 0.029}, "notes_on_the_results": {"warnings": ["Alone, the slab of RbTmO₂ has states deep in its gap, as a face that isn't fully reconstructed does. Its bare levels, the dipole and the work may therefore be far from a real surface's, and so may the line-up where the crystals hardly bond."]}, "run_times": ["structure search with the learned potential PET-MAD and D3 (249 atoms): 170 s on 16 vCPUs (Intel Xeon).", "r²SCAN+rVV10 potentials and edges of a bulk crystal in our DFT code, 2 runs (4 to 5 atoms): 4 to 5 s each on 16 vCPUs (AMD EPYC).", "HSE06 band edges of a bulk crystal in our DFT code (4 atoms): 40 s on 16 vCPUs (AMD EPYC).", "HSE06 band edges of a bulk crystal in our DFT code (5 atoms): 6 s on 16 vCPUs (AMD EPYC).", "r²SCAN+rVV10 relaxation of a slab in our DFT code, 2 runs (105 to 249 atoms): 118 to 2,414 s each on 16 vCPUs (Intel Xeon).", "r²SCAN+rVV10 single point of a slab in our DFT code, 2 runs (105 to 249 atoms): 272 to 874 s each on 16 vCPUs (Intel Xeon).", "r²SCAN+rVV10 relaxation of a slab in our DFT code (144 atoms): 666 s on 16 vCPUs (AMD EPYC).", "r²SCAN+rVV10 single point of a slab in our DFT code (144 atoms): 324 s on 16 vCPUs (AMD EPYC)."]}